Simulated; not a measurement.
{"series": "Local modes of N_O–Si_Y in bixbyite Y₂O₃, by charge", "what_changes": "the charge", "about": "These values are gathered from the members' own records, and the series may have further members that aren't given here. A pair of members is compared in the methods that have both. The methods disagree on it if two put it in opposite orders, each by more than any stated margin, and it's otherwise too close to tell if one is within that margin. Signs are counted likewise. A percentage is null where the mean size is within the margin. Agreement between methods doesn't show that they're right.", "quantities": [{"quantity": "the harmonic wavenumber of the highest local vibrational mode of the defect's light atoms and their neighbours, in cm⁻¹", "methods_and_checks": ["Plane-wave PAW DFT in VASP, by finite displacements, in cells of 64 to 224 sites. Each method relaxes the defect itself, on one fixed lattice. A mode counts as local only outside the host's phonon bands, so a defect with none may still vibrate faster than one whose mode lies in a gap between them. Another method's value is for the mode that is highest in r²SCAN, though it may not be that method's own highest. It's r²SCAN's value times their ratio, which may be from a smaller cell or fewer k-points. A small v is a vacancy. For modes of heavier atoms, r²SCAN passed a check against 45 measured lines in semiconductors, with none in an oxide. It found no mode for one. Its harmonic values of the rest were 2.0% off on average and 9% at worst, and its changes between defects in one host were 8% off, with the right sign in 269 of the 270 that were over 3%. HSE06 was about 2% off, and PBEsol and RPBE 3 to 4% too low."], "members": [{"member": "-2", "note": "In r²SCAN it lies 40% above the host's phonon bands. The light atom with the largest share is N (69%), which is nearest to Si at 1.71 Å and Y at 2.34 Å.", "r²SCAN": 869.0, "HSE06": 872.0, "PBEsol": 835.0, "RPBE": 854.0}, {"member": "0", "note": "In r²SCAN it lies 28% above the host's phonon bands. The light atom with the largest share is N (63%), which is nearest to Si at 1.74 Å and Y at 2.43 Å.", "r²SCAN": 795.0, "HSE06": 797.0, "PBEsol": 771.0, "RPBE": 781.0}, {"member": "+1", "note": "In r²SCAN it lies 26% above the host's phonon bands. The light atom with the largest share is Si (42%), which is nearest to O at 1.69 Å and O at 1.69 Å.", "r²SCAN": 780.0, "HSE06": 788.0, "PBEsol": 745.0, "RPBE": 752.0}, {"member": "+2", "note": "In r²SCAN it lies 41% above the host's phonon bands. The light atom with the largest share is N (60%), which is nearest to O at 1.60 Å and Si at 1.74 Å.", "r²SCAN": 870.0, "HSE06": 889.0, "PBEsol": 853.0, "RPBE": 845.0}, {"member": "+3", "note": "In r²SCAN it lies 59% above the host's phonon bands. The light atom with the largest share is N (52%), which is nearest to O at 1.40 Å and Si at 1.81 Å.", "r²SCAN": 986.0, "HSE06": 1077.0, "PBEsol": 1000.0, "RPBE": 952.0}, {"member": "+4", "note": "In r²SCAN it lies 56% above the host's phonon bands. The light atom with the largest share is N (62%), which is nearest to O at 1.46 Å and O at 1.48 Å.", "r²SCAN": 966.0, "HSE06": 1021.0, "PBEsol": 954.0, "RPBE": 932.0}], "agreement": {"margin": 10.0, "all methods": {"on_each_member's_sign": {"agree": 6, "disagree": 0}, "on_each_pair's_order": {"agree": 13, "disagree": 0, "too_close_to_tell": 2}}, "HSE06 against r²SCAN": {"on_each_member's_sign": {"agree": 6, "disagree": 0}, "on_each_pair's_order": {"agree": 13, "disagree": 0, "too_close_to_tell": 2}, "mean_difference": 29.7, "mean_absolute_difference_as_percent_of_the_mean_size": 3.4, "mean_absolute_difference_in_changes_between_members_as_percent_of_their_mean_size": 39.6}, "PBEsol against r²SCAN": {"on_each_member's_sign": {"agree": 6, "disagree": 0}, "on_each_pair's_order": {"agree": 14, "disagree": 0, "too_close_to_tell": 1}, "mean_difference": -18.0, "mean_absolute_difference_as_percent_of_the_mean_size": 2.6, "mean_absolute_difference_in_changes_between_members_as_percent_of_their_mean_size": 20.6}, "RPBE against r²SCAN": {"on_each_member's_sign": {"agree": 6, "disagree": 0}, "on_each_pair's_order": {"agree": 14, "disagree": 0, "too_close_to_tell": 1}, "mean_difference": -25.0, "mean_absolute_difference_as_percent_of_the_mean_size": 2.8, "mean_absolute_difference_in_changes_between_members_as_percent_of_their_mean_size": 10.4}}}]}